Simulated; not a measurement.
{"formula": "Al2SnOBr6", "space_group": "P2_1/c", "property": "Bader charges", "method": {"name": "r²SCAN+rVV10, with Bader's analysis of the density", "program": "our DFT code", "known_error": "In our tests on over 100 crystals, our DFT code's and VASP's mean charges of an element differed by 0.01 e in the median, and by about 0.3 e at most, in perchlorates, where our DFT code's match a calculation with all the electrons."}, "notes": ["Sites are numbered by element in the order of the structure's list, and are given only where an element's atoms differ by 0.05 e or more.", "A Bader charge is not an oxidation state: in a salt it's usually smaller, and in an alloy it also counts how the atoms share the space.", "Our own script averages the atoms' charges, and gives any maximum of the density on a bond between two like atoms of a non-metal or metalloid to those atoms.", "The values leave out spin–orbit coupling.", "The remaining notes are on the crystal's structure and ground state.", "The gap of a halide in r²SCAN+rVV10 is typically 25 to 35% too narrow, by our tests.", "With spin–orbit coupling a gap in r²SCAN+rVV10 is usually too narrow, so it needn't be nearer the real one than the gap without."], "caution": "The crystal's structure or ground state is in some doubt; see the notes after the results.", "values": {"mean_charges_e": {"Al": 2.45, "Sn": 1.21, "O": -1.74, "Br": -0.73}, "charges_of_unlike_sites_e": {"Br1": -0.55, "Br2": -0.76, "Br3": -0.79, "Br4": -0.78, "Br5": -0.72, "Br6": -0.77}, "mean_basin_volumes_Å3": {"Al": 4.6, "Sn": 26.1, "O": 17.7, "Br": 40.7}}, "structure": {"cell": {"a": 9.685, "b": 12.729, "c": 13.021, "beta": 131.79}, "sites": [["Al", "4e", 0.0486, 0.0106, 0.4265], ["Al", "4e", 0.3548, 0.6068, 0.2234], ["Sn", "4e", 0.2265, 0.5244, 0.7077], ["O", "4e", 0.138, 0.5529, 0.0838], ["Br", "4e", 0.0132, 0.1421, 0.0343], ["Br", "4e", 0.0653, 0.0955, 0.757], ["Br", "4e", 0.2538, 0.1297, 0.4665], ["Br", "4e", 0.297, 0.7201, 0.3258], ["Br", "4e", 0.4434, 0.5267, 0.6241], ["Br", "4e", 0.4859, 0.6753, 0.1435]], "relaxed_in": "r²SCAN+rVV10", "starting_structure": "a guess, made by putting other elements into another crystal's structure, and relaxing or resizing it with learned potentials"}, "ground_state": {"method": "r²SCAN+rVV10", "program": "our DFT code", "energy_above_hull_meV_per_atom": 1, "magnetic_order": "none"}, "notes_on_the_results": {"notes": ["The remaining notes are on the crystal's structure and ground state.", "The ground state's band edges weren't searched for again with spin–orbit coupling, so its gap with that may be too wide."]}, "run_times": {"this_property": ["Our DFT code, r²SCAN+rVV10 single point with Bader charges (40 atoms, 36 k-points): 36 s on 16 vCPUs (Intel Xeon)."]}}